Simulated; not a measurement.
{"series": "The 180° wall on (010), with the tetragonal pattern reversed and the polar layers in register, which is locally Pbca, moving so that the threefold oxygens pass through the cations' plane, into the next tetrahedron along c, with Y in place of a cation paired with a vacancy of O, with a charge of +1, at (0, 0, 0) and (0.25, −0.25, 0.25) of the non-polar parent's cell, in a supercell of 168 sites", "what_changes": "the crystal", "about": "These values are gathered from the members' own records, and the series may have further members that aren't given here. A pair of members is compared in the methods that have both. The methods disagree on it if two put it in opposite orders, each by more than any stated margin, and it's otherwise too close to tell if one is within that margin. Signs are counted likewise. A percentage is null where the mean size is within the margin. Agreement between methods doesn't show that they're right.", "quantities": [{"quantity": "the defect's binding energy to the wall, in eV", "methods_and_checks": ["Plane-wave PAW DFT at 0 K in the DFT code. The structures are r²SCAN+rVV10's, and the other methods are single points on those, scaled to their own lattices. No measured binding energy was found. In cells of 1.5 to 2.25 times the area, those of 54 cases in wurtzites changed on average by 7% of their mean size (one more took another form), three in PbTiO₃ by 27% and nine in HfO₂ by 23%."], "members": [{"member": "HfO₂", "r²SCAN+rVV10": 0.026, "r²SCAN": 0.029, "PBEsol": 0.029, "LDA": 0.026, "HSE06": 0.023}, {"member": "Hf₀.₅Zr₀.₅O₂ (ordered, in planes that alternate along c)", "r²SCAN+rVV10": 0.031, "r²SCAN": 0.035, "PBEsol": 0.033, "LDA": 0.031, "HSE06": 0.024}, {"member": "ZrO₂", "note": "Deep in A the search also found a form that is 0.46 eV lower in r²SCAN+rVV10. It isn't counted, since an atom had hopped or too much of the host had moved, so the form that is counted is only metastable. Deep in B the search also found a form that is 0.46 eV lower in r²SCAN+rVV10. It isn't counted, since an atom had hopped or too much of the host had moved, so the form that is counted is only metastable. ", "r²SCAN": 0.024, "PBEsol": 0.026, "LDA": 0.015, "HSE06": 0.02}]}, {"quantity": "the barrier of the step through the defect, as the mean of its two directions, less the clean wall's, in eV", "methods_and_checks": ["Plane-wave PAW DFT at 0 K in the DFT code. The structures are r²SCAN+rVV10's, and the other methods are single points on those, scaled to their own lattices. These barriers are for a periodic cell, and none has been checked against a measurement. In AlN eight defects' effects on one changed by 100% of their mean size, on average, in a cell of twice the area."], "members": [{"member": "HfO₂", "note": "Switching carries one part of the defect along, and a wall that leaves it behind wasn't calculated.", "r²SCAN+rVV10": 0.145, "r²SCAN": 0.171, "PBEsol": 0.134, "LDA": 0.094, "HSE06": 0.18}, {"member": "Hf₀.₅Zr₀.₅O₂ (ordered, in planes that alternate along c)", "note": "Switching carries one part of the defect along, and a wall that leaves it behind wasn't calculated.", "r²SCAN+rVV10": 0.221, "r²SCAN": 0.208, "PBEsol": 0.201, "LDA": 0.216, "HSE06": 0.2}, {"member": "ZrO₂", "note": "Deep in A the search also found a form that is 0.46 eV lower in r²SCAN+rVV10. It isn't counted, since an atom had hopped or too much of the host had moved, so the form that is counted is only metastable. Deep in B the search also found a form that is 0.46 eV lower in r²SCAN+rVV10. It isn't counted, since an atom had hopped or too much of the host had moved, so the form that is counted is only metastable. Switching carries one part of the defect along, and a wall that leaves it behind wasn't calculated.", "r²SCAN+rVV10": 0.204, "r²SCAN": 0.229, "PBEsol": 0.194, "LDA": 0.157, "HSE06": 0.246}], "agreement": {"margin": 0.02, "all methods": {"on_each_member's_sign": {"agree": 3, "disagree": 0}, "on_each_pair's_order": {"agree": 1, "disagree": 1, "too_close_to_tell": 1}}, "r²SCAN against r²SCAN+rVV10": {"on_each_member's_sign": {"agree": 3, "disagree": 0}, "on_each_pair's_order": {"agree": 2, "disagree": 0, "too_close_to_tell": 1}, "mean_difference": 0.0127, "mean_absolute_difference_as_percent_of_the_mean_size": 11.2, "mean_absolute_difference_in_changes_between_members_as_percent_of_their_mean_size": 51.3}, "PBEsol against r²SCAN+rVV10": {"on_each_member's_sign": {"agree": 3, "disagree": 0}, "on_each_pair's_order": {"agree": 2, "disagree": 0, "too_close_to_tell": 1}, "mean_difference": -0.0137, "mean_absolute_difference_as_percent_of_the_mean_size": 7.2, "mean_absolute_difference_in_changes_between_members_as_percent_of_their_mean_size": 13.2}, "LDA against r²SCAN+rVV10": {"on_each_member's_sign": {"agree": 3, "disagree": 0}, "on_each_pair's_order": {"agree": 2, "disagree": 0, "too_close_to_tell": 1}, "mean_difference": -0.0343, "mean_absolute_difference_as_percent_of_the_mean_size": 18.1, "mean_absolute_difference_in_changes_between_members_as_percent_of_their_mean_size": 60.5}, "HSE06 against r²SCAN+rVV10": {"on_each_member's_sign": {"agree": 3, "disagree": 0}, "on_each_pair's_order": {"agree": 1, "disagree": 0, "too_close_to_tell": 2}, "mean_difference": 0.0187, "mean_absolute_difference_as_percent_of_the_mean_size": 17.2, "mean_absolute_difference_in_changes_between_members_as_percent_of_their_mean_size": 82.9}}}, {"quantity": "the highest climb to pass the defect, in the harder direction, less the clean wall's barrier, in eV", "methods_and_checks": ["Plane-wave PAW DFT at 0 K in the DFT code. The structures are r²SCAN+rVV10's, and the other methods are single points on those, scaled to their own lattices. These barriers are for a periodic cell, and none has been checked against a measurement. In AlN eight defects' effects on one changed by 100% of their mean size, on average, in a cell of twice the area."], "members": [{"member": "HfO₂", "note": "Switching carries one part of the defect along, and a wall that leaves it behind wasn't calculated.", "r²SCAN+rVV10": 0.194, "r²SCAN": 0.217, "PBEsol": 0.182, "LDA": 0.144, "HSE06": 0.219}, {"member": "Hf₀.₅Zr₀.₅O₂ (ordered, in planes that alternate along c)", "note": "Switching carries one part of the defect along, and a wall that leaves it behind wasn't calculated.", "r²SCAN+rVV10": 0.278, "r²SCAN": 0.262, "PBEsol": 0.255, "LDA": 0.274}, {"member": "ZrO₂", "note": "Deep in A the search also found a form that is 0.46 eV lower in r²SCAN+rVV10. It isn't counted, since an atom had hopped or too much of the host had moved, so the form that is counted is only metastable. Deep in B the search also found a form that is 0.46 eV lower in r²SCAN+rVV10. It isn't counted, since an atom had hopped or too much of the host had moved, so the form that is counted is only metastable. Switching carries one part of the defect along, and a wall that leaves it behind wasn't calculated.", "r²SCAN": 0.268, "PBEsol": 0.234, "LDA": 0.198, "HSE06": 0.28}]}]}